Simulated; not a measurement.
{"title": "Diffusion of Br through VSi₂, as an interstitial", "series": ["Br in silicides, between the sites", "Light impurities in VSi₂, between the sites"], "method": "Plane-wave PAW DFT in VASP 6.6.1, in a neutral periodic cell of the ideal crystal, of fixed size, with no spin–orbit coupling. The supercells have no spin, though PBEsol tested the guest's main structures for a moment. The learned potentials PET-MAD-S 1.6 and PET-OMat-S 1.0 proposed structures and shaped the optimiser's steps, and give none of the values. r²SCAN relaxed them with quicker settings: a coarse 2×2×2 k-mesh, a smearing of 0.2 eV, a cutoff of 400 eV, and softer PAW datasets, some with fewer semicore shells. Those also gave the guest's force constants, by central differences with the host held still. Its final energies are single points at 500 eV, with the recommended or harder datasets, on a 5×4×4 mesh in the coarse mesh's density (Harris's energy), extrapolated from a smearing of 0.1 eV to none. For those each structure was given any symmetry that it had within 0.1 Å, and stretched to those datasets' lattice, which was relaxed at 800 eV. r²SCAN+rVV10, PBEsol and RPBE gave single points at those structures on the coarse mesh, stretched to each one's own lattice (for r²SCAN+rVV10 only to first order, by the pressure), and take r²SCAN's correction for the mesh and its force constants. Each relaxed its own gases and elements.", "search": "Between them the potentials found 33 forms and tried 169 paths. r²SCAN's runs on those that could matter numbered 55 for single points, 2 for relaxations and 4 for searches for saddles. Each new saddle that converged was followed down to its ends. Twenty random cases were searched again, harder and from another seed but with the same potentials. They gave no path that was over 0.02 eV (1%) lower. The guest may push out a host atom that stays near, but the crystal has no other defect. In a real film, grain boundaries are often much faster than the lattice.", "definitions": "A migration barrier is the highest saddle of the lowest path found on which the guest can travel without end in those directions, over its lowest form. Directions are on the conventional cell's three axes. The diffusivity is a lone interstitial's, from harmonic transition-state theory for each hop found, summed over the crystal's network of them. It counts only the guest's own vibrations, and leaves out the host's, tunnelling, recrossing, expansion, melting and changes of phase. The theory fails where a barrier is under a few kT, and an error of 0.1 eV is 0.75 decades at 400 °C. The activation energy and D₀ are those of the tangent to ln D against 1/kT. The permeability is the interstitials' steady flux times a film's thickness, with 1 bar of each named gas on one side and no guest on the other. It assumes a dilute solution, surfaces in equilibrium with the gases, and that no compound of the guest forms, so under a reactive gas it's only a coefficient, to be scaled down to the guest's real activity. A relaxation volume is the defect's swelling of the crystal at a fixed shape: the rise in the cell's pressure times its volume, over the bulk modulus for an even scaling of the perfect crystal. A free crystal's can differ much where the crystal is anisotropic or its atoms shift under pressure, and a small one even in sign. The strain energy is roughly what the even swelling would release, and hasn't been taken off.", "known_errors": "We found no sound measurement for this sort of guest and host, so these values are unchecked. In tests, a still finer mesh moved barriers by up to 0.04 eV (3%) in eight cases, harder datasets at 600 eV by up to 0.01 eV (1%) in six, and a self-consistent density by as much in five. The fine mesh's own correction can be 0.2 eV (about 10%), so the path that the coarse one chose may not be quite the lowest. The cell's size wasn't tested. Relaxation volumes come from the coarse mesh, and were up to 12% off for five interstitials, and probably about 20% for copper's vacancy, though one doubtful test gave 50%. A hop that seemed to lie well under the highest had only one single point, which can miss its top.", "doubts": ["Some of these results are doubtful; see the notes after them."], "host": {"name": "VSi₂", "structure": "CrSi₂ type", "space_group": "P6_222 (180)", "r²SCAN lattice constants, Å": [4.532, 4.532, 6.327], "r²SCAN bulk modulus, under a uniform stretch with no relaxation, GPa": 189, "supercell": "162 sites, about 13 Å or more from their images", "formation energy, eV per atom": {"r²SCAN": -0.46, "r²SCAN+rVV10": -0.49, "PBEsol": -0.59, "RPBE": -0.45}, "r²SCAN mean Bader charges, e": {"V": 0.86, "Si": -0.43}}, "traps": "In r²SCAN, the Si vacancy binds this guest by 6.72 eV. In r²SCAN, the V vacancy binds this guest by 3.94 eV. That vacancy isn't a plain one: with the guest a host atom takes another element's site. With vacancies in equilibrium, r²SCAN has at most about 10^-33 of the guests as interstitials at 400 °C. So a measured diffusivity would be that much lower, unless the guest moves faster with vacancies, which wasn't calculated. Such traps lower the effective diffusivity, but not the steady permeation by interstitials.", "values": {"migration barrier within the (0 0 1) plane, eV": {"static": {"r²SCAN": 1.73, "r²SCAN+rVV10": 1.75, "PBEsol": 1.61, "RPBE": 1.56}, "with zero-point energies": {"r²SCAN": 1.73, "r²SCAN+rVV10": 1.75, "PBEsol": 1.61, "RPBE": 1.56}}, "migration barrier in all three dimensions, eV": {"static": {"r²SCAN": 1.86, "r²SCAN+rVV10": 1.87, "PBEsol": 1.61, "RPBE": 1.56}, "with zero-point energies": {"r²SCAN": 1.86, "r²SCAN+rVV10": 1.87, "PBEsol": 1.61, "RPBE": 1.56}}, "agreement": "r²SCAN, r²SCAN+rVV10, PBEsol and RPBE put the lowest static barrier from 1.50 to 1.75 eV, a spread of 14% of r²SCAN's value.", "directions": "At its barrier, travel within the (0 0 1) plane is by separate channels or layers that run different ways, and one guest keeps to one of them. They meet 1.88 eV over the lowest form, in r²SCAN with the quicker settings.", "diffusivity in the fastest direction": {"direction, in r²SCAN at 400 °C": "within the (0 0 1) plane", "log₁₀ D, with D in m²/s": {"100 °C": {"r²SCAN": -30.8, "r²SCAN+rVV10": -31.2, "PBEsol": -28.4, "RPBE": -28.1}, "400 °C": {"r²SCAN": -20.4, "r²SCAN+rVV10": -20.6, "PBEsol": -19.3, "RPBE": -19.0}, "800 °C": {"r²SCAN": -15.6, "r²SCAN+rVV10": -15.7, "PBEsol": -15.0, "RPBE": -14.8}}, "activation energy at 400 °C, eV": {"r²SCAN": 1.72, "r²SCAN+rVV10": 1.75, "PBEsol": 1.52, "RPBE": 1.5}, "log₁₀ D₀ at 400 °C, with D₀ in m²/s": {"r²SCAN": -7.5, "r²SCAN+rVV10": -7.5, "PBEsol": -7.8, "RPBE": -7.8}}, "diffusivity in the slowest direction": {"direction, in r²SCAN at 400 °C": "along [0 0 1]", "log₁₀ D, with D in m²/s": {"100 °C": {"r²SCAN": -32.9, "r²SCAN+rVV10": -33.0, "PBEsol": -29.2, "RPBE": -28.5}, "400 °C": {"r²SCAN": -21.7, "r²SCAN+rVV10": -21.8, "PBEsol": -19.5, "RPBE": -19.1}, "800 °C": {"r²SCAN": -16.5, "r²SCAN+rVV10": -16.6, "PBEsol": -15.0, "RPBE": -14.9}}, "activation energy at 400 °C, eV": {"r²SCAN": 1.86, "r²SCAN+rVV10": 1.87, "PBEsol": 1.6, "RPBE": 1.56}, "log₁₀ D₀ at 400 °C, with D₀ in m²/s": {"r²SCAN": -7.8, "r²SCAN+rVV10": -7.8, "PBEsol": -7.5, "RPBE": -7.5}}, "log₁₀ of the permeability in the fastest direction, in atoms m⁻¹ s⁻¹": {"under Br₂": {"100 °C": {"r²SCAN": -115.3, "r²SCAN+rVV10": -113.7, "PBEsol": -106.3, "RPBE": -111.1}, "400 °C": {"r²SCAN": -56.5, "r²SCAN+rVV10": -55.6, "PBEsol": -51.6, "RPBE": -54.3}, "800 °C": {"r²SCAN": -29.1, "r²SCAN+rVV10": -28.6, "PBEsol": -26.2, "RPBE": -27.8}}, "under HBr and H₂": {"100 °C": {"r²SCAN": -123.0, "r²SCAN+rVV10": -121.3, "PBEsol": -113.8, "RPBE": -118.0}, "400 °C": {"r²SCAN": -60.9, "r²SCAN+rVV10": -60.0, "PBEsol": -56.0, "RPBE": -58.3}, "800 °C": {"r²SCAN": -32.1, "r²SCAN+rVV10": -31.5, "PBEsol": -29.1, "RPBE": -30.5}}}}, "the lowest form, in r²SCAN": {"form": "The guest is on a site of Si, 0.02 Å from its centre. Site with no atom of its own within 0.7 Å: Si (2.6 Å from the guest). An atom of Si (2.9 Å from the guest) lies off the sites, or shares one. An atom of Si (3.5 Å from the guest) lies off the sites, or shares one.", "guest's nearest atoms' distances, Å": {"V": [2.52, 2.52, 2.6, 2.63, 2.71], "Si": [2.67, 2.67, 2.73, 2.79, 2.87, 3.08, 3.09, 3.19, 3.24]}, "guest's Bader charge, e": -0.71, "guest's Bader volume, Å³": 17.1, "quanta of the guest's vibrations, meV": [23, 23, 26], "relaxation volume, Å³": 27.8, "strain energy of the fixed cell, eV": 0.23, "atoms around the guest (x y z from it, Å)": "V -1.10 0.66 -2.16; V 1.23 0.66 2.10; V 2.26 -1.27 -0.01; V -2.25 -1.36 -0.02; Si -1.22 -0.70 2.27; Si 1.22 -0.70 -2.27; V 0.05 2.71 -0.01; Si 0.02 -2.73 -0.01; Si 2.38 1.46 -0.02; Si -2.69 0.93 -0.39; Si 1.13 -1.94 2.12; Si -1.08 -1.95 -2.14; Si 1.22 2.03 -2.14; Si -0.66 2.02 2.44"}, "the highest saddle for travel within the (0 0 1) plane, in r²SCAN": {"on a hop in which": "the guest moves 2.12 Å, an atom of Si moves 1.67 Å and an atom of Si moves 1.67 Å", "form": "The guest lies 1.41 Å from the nearest site, which is one of Si. Sites with no atom of their own within 0.7 Å: Si (1.4 Å from the guest), Si (1.4 Å from the guest). An atom of Si (2.2 Å from the guest) lies off the sites, or shares one. An atom of Si (2.2 Å from the guest) lies off the sites, or shares one.", "guest's nearest atoms' distances, Å": {"V": [2.16, 2.42, 2.42], "Si": [2.24, 2.24]}, "guest's Bader charge, e": -0.99, "guest's Bader volume, Å³": 16.6, "quanta of the guest's vibrations across the path, meV": [29, 43], "relaxation volume, Å³": 34.9, "strain energy of the fixed cell, eV": 0.35, "atoms around the guest (x y z from it, Å)": "V 0.00 0.00 2.16; Si -1.33 -1.42 -1.12; Si 1.33 1.42 -1.12; V 1.11 -2.07 -0.56; V -1.11 2.07 -0.56; Si -2.24 -1.34 1.64; Si 2.24 1.34 1.64; Si 0.20 -1.34 -2.80; Si -0.20 1.34 -2.80; Si 0.03 2.61 1.71; Si -0.03 -2.61 1.71; Si 2.31 -1.36 1.65; Si -2.31 1.36 1.65; Si 3.34 -0.66 -0.49; Si -3.34 0.66 -0.49"}, "the highest saddle for travel in all three dimensions, in r²SCAN": {"on a hop in which": "the guest moves 1.1 Å and an atom of Si moves 1.05 Å", "form": "The guest lies 1.54 Å from the nearest site, which is one of Si. Site with no atom of its own within 0.7 Å: Si (1.5 Å from the guest). An atom of Si (2.3 Å from the guest) lies off the sites, or shares one.", "guest's nearest atoms' distances, Å": {"V": [2.21, 2.22], "Si": [2.26, 2.33, 2.64, 2.65, 2.7, 2.75]}, "guest's Bader charge, e": -1.08, "guest's Bader volume, Å³": 16.6, "quanta of the guest's vibrations across the path, meV": [30, 39], "relaxation volume, Å³": 33.9, "strain energy of the fixed cell, eV": 0.33, "atoms around the guest (x y z from it, Å)": "V 1.54 -0.62 1.46; V 0.03 1.84 -1.25; Si -0.13 -1.73 -1.45; Si -1.58 0.97 1.41; Si 2.42 0.21 -1.02; Si -1.27 -1.98 1.24; Si -2.45 0.19 -1.10; Si 1.23 2.17 1.15; Si 1.15 0.81 -3.12; V -1.21 -0.48 -3.18; V 2.25 -2.46 -0.98; Si 1.11 -3.10 1.15"}, "path": {"about": "These hops can be repeated without end, with any steps between forms that differ by under 0.35 Å, which are taken to have no barrier and aren't listed. Energies here are r²SCAN's with the quicker settings, which can be 0.1 eV or more off, over form A, which is the lowest. A form with no energy wasn't fully relaxed in DFT, and its shape may be a learned potential's.", "forms": {"A": {"energy, eV": 0.0, "form": "The guest is on a site of Si, 0.02 Å from its centre. Site with no atom of its own within 0.7 Å: Si (2.6 Å from the guest). An atom of Si (2.9 Å from the guest) lies off the sites, or shares one. An atom of Si (3.5 Å from the guest) lies off the sites, or shares one.", "guest's nearest atoms' distances, Å": {"V": [2.52, 2.52, 2.6, 2.63, 2.71], "Si": [2.67, 2.67, 2.73, 2.79, 2.87, 3.08, 3.09, 3.19, 3.24]}}, "B": {"energy, eV": null, "form": "The guest is on a site of Si, 0.01 Å from its centre. An atom of Si (4.0 Å from the guest) lies off the sites, or shares one.", "guest's nearest atoms' distances, Å": {"V": [2.5, 2.53, 2.58, 2.6, 2.63], "Si": [2.64, 2.64, 2.7, 2.77, 2.79, 3.06, 3.08, 3.11, 3.16]}}, "C": {"energy, eV": 0.21, "form": "The guest is on a site of Si, 0.08 Å from its centre. An atom of Si (3.3 Å from the guest) lies off the sites, or shares one.", "guest's nearest atoms' distances, Å": {"V": [2.49, 2.52, 2.59, 2.61, 2.7], "Si": [2.68, 2.72, 2.74, 2.8, 2.82, 3.11, 3.19, 3.19]}}, "D": {"energy, eV": null, "form": "The guest is on a site of Si, 0.07 Å from its centre. Site with no atom of its own within 0.7 Å: Si (2.5 Å from the guest). An atom of Si (3.1 Å from the guest) lies off the sites, or shares one. An atom of Si (3.1 Å from the guest) lies off the sites, or shares one.", "guest's nearest atoms' distances, Å": {"V": [2.54, 2.55, 2.58, 2.59, 2.68], "Si": [2.67, 2.67, 2.8, 2.8, 3.11, 3.11, 3.12, 3.13, 3.21, 3.21]}}, "E": {"energy, eV": null, "form": "The guest is on a site of Si, 0.01 Å from its centre. An atom of Si (4.0 Å from the guest) lies off the sites, or shares one.", "guest's nearest atoms' distances, Å": {"V": [2.49, 2.52, 2.59, 2.6, 2.63], "Si": [2.67, 2.71, 2.76, 2.79, 2.82, 2.94, 3.09, 3.16, 3.17]}}, "F": {"energy, eV": null, "form": "The guest is on a site of Si, 0.55 Å from its centre. An atom of Si (2.3 Å from the guest) lies off the sites, or shares one.", "guest's nearest atoms' distances, Å": {"V": [2.25, 2.32, 2.74], "Si": [2.27, 2.59, 2.6, 2.73, 2.81]}}}, "hops": [{"from": "A", "to": "B", "top, eV": null, "note": "No saddle was shown to join these forms. The path is a learned potential's or a straight one, which DFT checked only by single points."}, {"from": "B", "to": "C", "top, eV": null, "note": "No saddle was shown to join these forms. The path is a learned potential's or a straight one, which DFT checked only by single points."}, {"from": "C", "to": "D", "top, eV": null, "note": "No saddle was shown to join these forms. The path is a learned potential's or a straight one, which DFT checked only by single points."}, {"from": "D", "to": "E", "top, eV": null, "note": "No saddle was shown to join these forms. The path is a learned potential's or a straight one, which DFT checked only by single points."}, {"from": "E", "to": "F", "in which": "an atom of Si moves 1.3 Å and an atom of Si moves 1.14 Å", "top, eV": 1.45}, {"from": "F", "to": "F", "in which": "the guest moves 2.12 Å, an atom of Si moves 1.67 Å and an atom of Si moves 1.67 Å", "top, eV": 1.72}, {"from": "F", "to": "E", "in which": "an atom of Si moves 1.3 Å and an atom of Si moves 1.14 Å", "top, eV": 1.45}, {"from": "E", "to": "D", "top, eV": null, "note": "No saddle was shown to join these forms. The path is a learned potential's or a straight one, which DFT checked only by single points."}, {"from": "D", "to": "C", "top, eV": null, "note": "No saddle was shown to join these forms. The path is a learned potential's or a straight one, which DFT checked only by single points."}, {"from": "C", "to": "B", "top, eV": null, "note": "No saddle was shown to join these forms. The path is a learned potential's or a straight one, which DFT checked only by single points."}, {"from": "B", "to": "A", "top, eV": null, "note": "No saddle was shown to join these forms. The path is a learned potential's or a straight one, which DFT checked only by single points."}]}, "notes_on_the_results": {"doubts": ["In the lowest interstitial at least one of the host's atoms has left its own site, which may take a high barrier. The values assume that such an atom stays near, though it may go off altogether and leave the guest with a vacancy. By the quicker settings, the guest in the undisturbed crystal lies about 1.9 eV higher, and would have a higher solution energy, a stronger binding to vacancies and perhaps a lower barrier, by up to that much.", "The fixed cell holds 0.35 eV of strain with the highest saddle, and in a larger one its energy would probably be lower by half of that or more.", "The fixed cell holds 0.33 eV of strain with the highest saddle of a further direction, and in a larger one its energy would probably be lower by half of that or more."]}, "run_times": ["a perfect crystal, relaxed in r²SCAN in VASP, 4 runs (1 to 9 atoms): 64 to 695 s each on 32 vCPUs (AMD EPYC, Intel Xeon).", "a perfect crystal, relaxed in PBEsol in VASP, 3 runs (1 to 9 atoms): 35 to 189 s each on 32 vCPUs (AMD EPYC, Intel Xeon).", "a perfect crystal, relaxed in RPBE in VASP, 3 runs (1 to 9 atoms): 33 to 356 s each on 32 vCPUs (AMD EPYC, Intel Xeon).", "a perfect crystal, relaxed in r²SCAN+rVV10 in VASP, 3 runs (1 to 9 atoms): 77 to 387 s each on 32 vCPUs (AMD EPYC).", "a reference gas, relaxed in r²SCAN in VASP, with its vibrations, 3 runs (2 atoms): 171 to 225 s each on 16 vCPUs (AMD EPYC).", "a reference gas, relaxed in PBEsol in VASP, with its vibrations, 3 runs (2 atoms): 78 to 195 s each on 16 vCPUs (AMD EPYC).", "a reference gas, relaxed in RPBE in VASP, with its vibrations, 3 runs (2 atoms): 80 to 177 s each on 16 vCPUs (AMD EPYC).", "a reference gas, relaxed in r²SCAN+rVV10 in VASP, with its vibrations, 3 runs (2 atoms): 389 to 766 s each on 16 vCPUs (AMD EPYC).", "single points in r²SCAN and r²SCAN+rVV10 in VASP, with Bader charges by critic2, and r²SCAN's levels on the fine mesh, 4 runs (162 to 163 atoms): 5,026 to 7,633 s each on 32 vCPUs (AMD EPYC).", "a PBEsol single point in VASP, on the coarse mesh, 4 runs (162 to 163 atoms): 1,165 to 2,044 s each on 16 vCPUs (AMD EPYC).", "a RPBE single point in VASP, on the coarse mesh, 4 runs (162 to 163 atoms): 1,456 to 2,221 s each on 16 vCPUs (AMD EPYC).", "a search for forms and paths with the learned potential PET-MAD-S 1.6, which only proposes structures (163 atoms): 4,502 s on 8 vCPUs (AMD EPYC).", "a search for forms and paths with the learned potential PET-OMat-S 1.0, which only proposes structures (163 atoms): 1,628 s on 8 vCPUs (AMD EPYC).", "the choice of the next runs, with any further paths from the learned potential PET-MAD-S 1.6, 8 runs: 2 to 7 s each on 4 vCPUs (AMD EPYC, Intel Xeon).", "a r²SCAN single point in VASP, to screen a proposed structure, 55 runs (163 atoms): 1,097 to 2,984 s each on 16 vCPUs (AMD EPYC, Intel Xeon).", "a r²SCAN relaxation in VASP, with the guest's force constants, 2 runs (163 atoms): 3,677 to 3,717 s each on 32 vCPUs (AMD EPYC, Intel Xeon).", "a r²SCAN search for a saddle in VASP, with the guest's force constants and a descent to its ends, 4 runs (163 atoms): 2,292 to 10,900 s each on 32 vCPUs (AMD EPYC).", "PBEsol single points in VASP, with and without spin, 2 runs (163 atoms): 3,341 to 3,997 s each on 16 vCPUs (AMD EPYC)."]}